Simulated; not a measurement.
{"formula": "NbRh2", "space_group": "Pnma", "property": "orbital make-up of the electronic states", "method": {"name": "r²SCAN, with Löwdin's projections of the states", "program": "our DFT code", "known_error": "In our tests on 61 crystals, our DFT code and VASP agreed within 0.05 eV on a centre and 1 point on a share nine times in ten, but another choice of orbitals often changes a share by 10 to 60% of itself, and typically moves a centre by 0.1 eV, or by 0.3 for an early metal's d and 0.7 for a metal's p."}, "notes": ["Our DFT code projects the states on free atoms' orbitals, made orthogonal by Löwdin's method, and our own script averages over energy, so counts and shares are approximate.", "A shell's centre is the mean energy of the middle 80% of its filled states, over all its element's atoms, and its marks are the means around their 10% and 90% points. Its count includes its share of the bonds, so a formally empty shell has one too.", "Energies are from the Fermi level, and states are counted down to −12 eV, or −17 for Nb 4d. A shell may have gaps between its marks, so its centre is a mean and needn't be a level. Weight in a distant band can pull a mark far out, and the centre too.", "Densities of states are of both spins, and are converged to about 5%, except beside narrow peaks and in dips. Those at the Fermi level are averaged over about 0.1 eV, so beside a steep edge they take in its tail.", "The rest of the states lies in shells that aren't named, such as most elements' outer s, or in no orbital, as between the atoms. Most metals' empty p shells aren't projected on, so their neighbours' counts and shares take in part of that weight."], "structure": {"cell": {"a": 5.505, "b": 3.95, "c": 8.285}, "sites": [["Nb", "4c", 0.1615, 0.25, 0.1022], ["Rh", "4c", 0.1002, 0.25, 0.7618], ["Rh", "4c", 0.1446, 0.25, 0.4238]], "relaxed_in": "r²SCAN", "starting_structure": "a guess, made by putting other elements into another crystal's structure, and relaxing or resizing it with learned potentials"}, "values": {"filled_shells": {"Nb 4d": {"electrons_per_atom": 4.0, "centre_eV": -3.16, "lower_mark_eV": -5.3, "upper_mark_eV": -0.7}, "Rh 4d": {"electrons_per_atom": 8.2, "centre_eV": -3.05, "lower_mark_eV": -5.1, "upper_mark_eV": -1.0}}, "states_at_the_fermi_level_per_eV_per_atom": 0.68, "mean_states_per_eV_per_atom_in_ranges_from_the_fermi_level": {"−1.5 to 0 eV": 0.9, "−0.3 to 0 eV": 0.68, "0 to 0.3 eV": 0.58, "0 to 1.5 eV": 0.82}, "shares_at_the_fermi_level_percent": {"Rh 4d": 54, "Nb 4d": 34, "the rest": 13}, "states_at_the_fermi_level_per_eV_per_atom_of_its_element": {"Nb 4d": 0.69, "Rh 4d": 0.55}}, "ground_state": {"method": "r²SCAN", "program": "our DFT code", "energy_above_hull_meV_per_atom": 9, "magnetic_order": "none"}, "notes_on_the_results": {"notes": ["Within 1.5 eV of the Fermi level the density of states, per eV and atom and averaged over about 0.1 eV, is highest (1.44) at the lower end of that range. Within 1.5 eV of the Fermi level it is lowest (0.46) at +0.30 eV."]}, "run_times": {"this_property": ["Our DFT code, r²SCAN single point with density of states (12 atoms, 315 k-points, 1,632-point k-mesh for the density of states): 47 s on 16 vCPUs (Intel Xeon)."]}}